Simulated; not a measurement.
{"series": "Thermal ALD on Ru(10-11) from Ru(C2H5)Cp(CO)2", "what_changes": "the co-reactant", "about": "These values are gathered from the members' own records, and the series may have further members that aren't given here. A pair of members is compared in the methods that have both. The methods disagree on it if two put it in opposite orders, each by more than any stated margin, and it's otherwise too close to tell if one is within that margin. Signs are counted likewise. A percentage is null where the mean size is within the margin. Agreement between methods doesn't show that they're right.", "quantities": [{"quantity": "the lowest temperature at which the film grows, limited or not, in K", "methods_and_checks": ["Our own mean-field simulations of thermal ALD on one face of the film, every 25 °C from 50 to 650 °C, with rate constants from plane-wave DFT: rev-vdW-DF2's structures and vibrations, and each functional's single points. Doses are 10 Pa of the precursor for 2 s and 100 Pa of each co-reactant for 10 s. optB88-vdW is close kin to rev-vdW-DF2, and RPBE has no dispersion, which can give a molecule a false barrier to landing. The model has only the film's own surface and buries free carbon only where a quantity says so, so it can miss the decomposition that ends a real window. It assumes that by-products never return, so that an uphill cycle can run, that a dose of Si or B limits itself, and that just one layer of a compound film can react in a cycle, and mixes freely. It also assumes that H and a co-reactant's own species don't crowd the precursor's, though in DFT's layers they do. Many windows rest on that, so a note gives rev-vdW-DF2's value with shared crowding where it differs. Each cycle has its own list of steps, whose choice can change a carbon-bearing precursor's growth hundreds of times, and decide whether there is any. A full layer can jam, since a step's products need their whole size in it, which can give a false lack of growth. Growth can be very sensitive to those sizes: making one residue 7% smaller cut one cycle's a hundredfold, and giving fragments that differ only in H their own sizes, in place of one, moved some onsets by over 200 K, in several functionals alike. Growth counts as the film's where it's near its composition, the precursor doesn't go on depositing with its residues, and no one foreign solid stays favoured, with over one atom a nm² of its foreign elements on the face, through all the doses (in unlimited growth, the precursor's) of the last cycle, or of most of the last ones where they swing. One usually is after some dose, so a real film may be impure. Growth doesn't count as self-limited where a longer dose of the precursor, or of a co-reactant with Al or Zn, was found to raise the deposit steeply, to several layers. All four functionals put every checked deposition from a halide, a carbonyl or RuO4 too far uphill, by about half of its enthalpy's mean size, so a lack of growth, or etching, may be false even where they agree. This model missed our pass mark against published processes (70% of each outcome right, and temperatures within 50 K, better than guessing their median and 75% in order). So did an earlier version, whose cases guided its changes. It ran at its own doses, on flat faces, and is fitted to no case, but wasn't built blind to any. Growth counted, self-limited or not, at any temperature that the paper tried, unless one foreign solid stayed favoured. The figures are rev-vdW-DF2's. Its new cases are too few for a pass. Of 6 processes that grew the metal, it grew it in 3, but all of those are just old cases with one more dose. In 6 that grew an oxide or a nitride, it grew no metal, but nothing else either. For 7 precursors, its temperatures of decomposition were a mean 219 K from the published ones (42% of the absolute temperature; +162 K with its sign), or 120 K (23%; +40 K) if their carbon can become graphite, against 85 K for guessing their median. Many of the published ones are only upper bounds, and one is disputed. On the old cases, which are no test of the changes, it grew the metal in 19 of the 24 that did (RPBE in 4, and rev-vdW-DF2 in 2 if every adsorbate crowds every other), and wrongly in 3 of the 11 that didn't. It was off by 78 K (16%; +58 K) in 18 lowest reported temperatures of growth, against 47 K for guessing, and by 267 K (50%; +255 K) in 8 of decomposition, or 126 K (24%; +37 K) with graphite, against 86 K. Temperatures outside 50 to 650 °C count as those ends, and without graphite 9 of the 15 precursors didn't decompose below 650 °C. Most of the processes that grew the metal burn the ligands of Ru, Rh or Ir, and none confirms the model's growth from a chloride, or of a silicide or an aluminide. The model also missed our pass mark on published processes for Co, Cu, Ni, Pt, W and four nitrides, with no silicide or aluminide among them. They were listed beforehand, but the model was then changed after runs on closely related cycles, and a few weren't calculated. In rev-vdW-DF2 it grew the metal in 13 of 15 that did (7 if every adsorbate crowds every other, and 4 in RPBE), though two of those were only a Cu precursor's own decomposition. The count stayed at 13 until more of nitrogen's steps were added, which made it 14, but that came after these results had been seen, so the gain is no test. It grew the metal in just 2 of 12 more that had been set aside as poorer tests. It grew a conducting nitride in 2 of 10 that did, and only from 450 °C. Of 28 that gave an oxide, another nitride or nothing, it wrongly grew the conductor in 11 (4 with that crowding), and nothing in 14. With O₂ or O₃ as the only co-reactant, all 12 processes of Co, Cu, Ni and W really gave oxides, but it gave the metal in 7. It was off by a mean 122 K (23% of the absolute temperature; +89 K with its sign) in 11 lowest reported temperatures of growth, most of all on the nitrides, against 79 K for guessing their median. In 11 temperatures of decomposition, many only bounds and none on Cu or Ni, it was off by 264 K (51%; +264 K), or 135 K (26%; +84 K) with graphite, against 66 K. Those figures count as 650 °C the 2 that didn't grow below that, and the 7 that didn't decompose (1 with graphite)."], "members": [{"member": "CH3OH", "note": "None up to 923 K in rev-vdW-DF2, r²SCAN+rVV10, optB88-vdW and RPBE. The precursor's carbon has no sink in the model's main runs, so any that stays shuts the face, and limits the growth by assumption. A lack of deposition by the precursor alone, or a window's upper end, is therefore no sign that it's stable. In the other limit, if its carbon can also become graphite with no barrier, which may be too easy, the precursor alone first goes on depositing at 325 °C in rev-vdW-DF2. Only bare C atoms and chains become graphite, so any other fragments can jam the face, and delay that by over 100 K."}, {"member": "H2", "note": "None up to 923 K in rev-vdW-DF2, r²SCAN+rVV10, optB88-vdW and RPBE. The cycles already deposit from 898 K in rev-vdW-DF2 (solid C), 873 K in r²SCAN+rVV10 (solid C) and 848 K in optB88-vdW (solid C), and only the favouring of that solid keeps this from counting. How much of it would form wasn't calculated. The precursor's carbon has no sink in the model's main runs, so any that stays shuts the face, and limits the growth by assumption. A lack of deposition by the precursor alone, or a window's upper end, is therefore no sign that it's stable. In the other limit, if its carbon can also become graphite with no barrier, which may be too easy, the precursor alone first goes on depositing at 325 °C in rev-vdW-DF2. Only bare C atoms and chains become graphite, so any other fragments can jam the face, and delay that by over 100 K."}, {"member": "H2O", "note": "With shared crowding, none. At 350 °C rev-vdW-DF2 favours solid C after Ru(C2H5)Cp(CO)2, by 0.71 eV an atom; and RuO2 after H2O, by 0.13 eV an atom. The model keeps such atoms on top, for another dose to remove, so a real film may be less pure, or that solid. The precursor's carbon has no sink in the model's main runs, so any that stays shuts the face, and limits the growth by assumption. A lack of deposition by the precursor alone, or a window's upper end, is therefore no sign that it's stable. In the other limit, if its carbon can also become graphite with no barrier, which may be too easy, the precursor alone first goes on depositing at 325 °C in rev-vdW-DF2. Only bare C atoms and chains become graphite, so any other fragments can jam the face, and delay that by over 100 K.", "rev-vdW-DF2": 548.0, "r²SCAN+rVV10": 573.0, "optB88-vdW": 523.0, "RPBE": 623.0}, {"member": "HCOOH", "note": "With shared crowding, none. The cycles already deposit from 598 K in rev-vdW-DF2 (solid C), 623 K in r²SCAN+rVV10 (solid C) and 598 K in optB88-vdW (solid C), and only the favouring of that solid keeps this from counting. How much of it would form wasn't calculated. At 375 °C rev-vdW-DF2 favours solid C after Ru(C2H5)Cp(CO)2, by 0.71 eV an atom. The model keeps such atoms on top, for another dose to remove, so a real film may be less pure, or that solid. The precursor's carbon has no sink in the model's main runs, so any that stays shuts the face, and limits the growth by assumption. A lack of deposition by the precursor alone, or a window's upper end, is therefore no sign that it's stable. In the other limit, if its carbon can also become graphite with no barrier, which may be too easy, the precursor alone first goes on depositing at 325 °C in rev-vdW-DF2. Only bare C atoms and chains become graphite, so any other fragments can jam the face, and delay that by over 100 K.", "rev-vdW-DF2": 623.0, "r²SCAN+rVV10": 698.0, "optB88-vdW": 648.0, "RPBE": 573.0}, {"member": "N2H4", "note": "With shared crowding, 748 K. The cycles already deposit from 623 K in rev-vdW-DF2 (solid C) and 648 K in r²SCAN+rVV10 (solid C), and only the favouring of that solid keeps this from counting. How much of it would form wasn't calculated. At 400 °C rev-vdW-DF2 favours solid C after Ru(C2H5)Cp(CO)2, by 0.84 eV an atom. The model keeps such atoms on top, for another dose to remove, so a real film may be less pure, or that solid. The precursor's carbon has no sink in the model's main runs, so any that stays shuts the face, and limits the growth by assumption. A lack of deposition by the precursor alone, or a window's upper end, is therefore no sign that it's stable. In the other limit, if its carbon can also become graphite with no barrier, which may be too easy, the precursor alone first goes on depositing at 325 °C in rev-vdW-DF2. Only bare C atoms and chains become graphite, so any other fragments can jam the face, and delay that by over 100 K.", "rev-vdW-DF2": 648.0, "r²SCAN+rVV10": 673.0, "optB88-vdW": 648.0, "RPBE": 648.0}, {"member": "NH3", "note": "None up to 923 K in RPBE. With shared crowding, none. The cycles already deposit from 648 K in rev-vdW-DF2 (solid C), 648 K in r²SCAN+rVV10 (solid C) and 673 K in optB88-vdW (solid C), and only the favouring of that solid keeps this from counting. How much of it would form wasn't calculated. At 400 °C rev-vdW-DF2 favours solid C after Ru(C2H5)Cp(CO)2, by 0.84 eV an atom. The model keeps such atoms on top, for another dose to remove, so a real film may be less pure, or that solid. The precursor's carbon has no sink in the model's main runs, so any that stays shuts the face, and limits the growth by assumption. A lack of deposition by the precursor alone, or a window's upper end, is therefore no sign that it's stable. In the other limit, if its carbon can also become graphite with no barrier, which may be too easy, the precursor alone first goes on depositing at 325 °C in rev-vdW-DF2. Only bare C atoms and chains become graphite, so any other fragments can jam the face, and delay that by over 100 K.", "rev-vdW-DF2": 673.0, "r²SCAN+rVV10": 698.0, "optB88-vdW": 698.0}, {"member": "O2", "note": "With shared crowding, none. The cycles already deposit from 448 K in rev-vdW-DF2 (solid RuO2), 473 K in r²SCAN+rVV10 (solid RuO2) and 448 K in optB88-vdW (solid RuO2), and only the favouring of that solid keeps this from counting. How much of it would form wasn't calculated. At 300 °C rev-vdW-DF2 favours solid C after Ru(C2H5)Cp(CO)2, by 0.72 eV an atom; and RuO2 after O2, by 0.68 eV an atom. The model keeps such atoms on top, for another dose to remove, so a real film may be less pure, or that solid. The precursor's carbon has no sink in the model's main runs, so any that stays shuts the face, and limits the growth by assumption. A lack of deposition by the precursor alone, or a window's upper end, is therefore no sign that it's stable. In the other limit, if its carbon can also become graphite with no barrier, which may be too easy, the precursor alone first goes on depositing at 325 °C in rev-vdW-DF2. Only bare C atoms and chains become graphite, so any other fragments can jam the face, and delay that by over 100 K. RuO3 leaves as fast as its vapour pressure in the model allows at 625 to 650 °C in r²SCAN+rVV10. That rate is an upper bound, and the pressure can be several powers of ten off, so any etching, onset or end of growth there is unsure. Near or below the simulated amounts of O*, DFT's layers rebuild the face or react, so their saturation is unsure, and a real face may go on reacting.", "rev-vdW-DF2": 473.0, "r²SCAN+rVV10": 498.0, "optB88-vdW": 473.0, "RPBE": 473.0}, {"member": "O2 and then H2", "note": "With shared crowding, 748 K. At 300 °C rev-vdW-DF2 favours solid C after Ru(C2H5)Cp(CO)2, by 0.73 eV an atom; and RuO2 after O2, by 0.68 eV an atom. The model keeps such atoms on top, for another dose to remove, so a real film may be less pure, or that solid. The precursor's carbon has no sink in the model's main runs, so any that stays shuts the face, and limits the growth by assumption. A lack of deposition by the precursor alone, or a window's upper end, is therefore no sign that it's stable. In the other limit, if its carbon can also become graphite with no barrier, which may be too easy, the precursor alone first goes on depositing at 325 °C in rev-vdW-DF2. Only bare C atoms and chains become graphite, so any other fragments can jam the face, and delay that by over 100 K. RuO3 leaves as fast as its vapour pressure in the model allows at 625 to 650 °C in r²SCAN+rVV10. That rate is an upper bound, and the pressure can be several powers of ten off, so any etching, onset or end of growth there is unsure. Near or below the simulated amounts of O*, DFT's layers rebuild the face or react, so their saturation is unsure, and a real face may go on reacting.", "rev-vdW-DF2": 448.0, "r²SCAN+rVV10": 448.0, "optB88-vdW": 448.0, "RPBE": 448.0}, {"member": "O3", "note": "With shared crowding, none. The cycles already deposit from 448 K in rev-vdW-DF2 (solid RuO2), 473 K in r²SCAN+rVV10 (solid RuO2) and 448 K in optB88-vdW (solid RuO2), and only the favouring of that solid keeps this from counting. How much of it would form wasn't calculated. At 300 °C rev-vdW-DF2 favours solid C after Ru(C2H5)Cp(CO)2, by 0.72 eV an atom; and RuO2 after O3, by 0.71 eV an atom. The model keeps such atoms on top, for another dose to remove, so a real film may be less pure, or that solid. The precursor's carbon has no sink in the model's main runs, so any that stays shuts the face, and limits the growth by assumption. A lack of deposition by the precursor alone, or a window's upper end, is therefore no sign that it's stable. In the other limit, if its carbon can also become graphite with no barrier, which may be too easy, the precursor alone first goes on depositing at 325 °C in rev-vdW-DF2. Only bare C atoms and chains become graphite, so any other fragments can jam the face, and delay that by over 100 K. RuO3 leaves as fast as its vapour pressure in the model allows at 650 °C in r²SCAN+rVV10. That rate is an upper bound, and the pressure can be several powers of ten off, so any etching, onset or end of growth there is unsure. Near or below the simulated amounts of O*, DFT's layers rebuild the face or react, so their saturation is unsure, and a real face may go on reacting.", "rev-vdW-DF2": 473.0, "r²SCAN+rVV10": 498.0, "optB88-vdW": 473.0, "RPBE": 473.0}, {"member": "O3 and then H2", "note": "With shared crowding, 748 K. At 300 °C rev-vdW-DF2 favours solid C after Ru(C2H5)Cp(CO)2, by 0.73 eV an atom; and RuO2 after O3, by 0.71 eV an atom. The model keeps such atoms on top, for another dose to remove, so a real film may be less pure, or that solid. The precursor's carbon has no sink in the model's main runs, so any that stays shuts the face, and limits the growth by assumption. A lack of deposition by the precursor alone, or a window's upper end, is therefore no sign that it's stable. In the other limit, if its carbon can also become graphite with no barrier, which may be too easy, the precursor alone first goes on depositing at 325 °C in rev-vdW-DF2. Only bare C atoms and chains become graphite, so any other fragments can jam the face, and delay that by over 100 K. RuO3 leaves as fast as its vapour pressure in the model allows at 650 °C in r²SCAN+rVV10. That rate is an upper bound, and the pressure can be several powers of ten off, so any etching, onset or end of growth there is unsure. Near or below the simulated amounts of O*, DFT's layers rebuild the face or react, so their saturation is unsure, and a real face may go on reacting.", "rev-vdW-DF2": 448.0, "r²SCAN+rVV10": 448.0, "optB88-vdW": 448.0, "RPBE": 448.0}], "agreement": {"margin": 25.0, "all methods but RPBE": {"on_each_member's_sign": {"agree": 8, "disagree": 0}, "on_each_pair's_order": {"agree": 19, "disagree": 0, "too_close_to_tell": 9}}, "all methods": {"on_each_member's_sign": {"agree": 8, "disagree": 0}, "on_each_pair's_order": {"agree": 17, "disagree": 1, "too_close_to_tell": 10}}, "r²SCAN+rVV10 against rev-vdW-DF2": {"on_each_member's_sign": {"agree": 8, "disagree": 0}, "on_each_pair's_order": {"agree": 19, "disagree": 0, "too_close_to_tell": 9}, "mean_difference": 25.0, "mean_absolute_difference_as_percent_of_the_mean_size": 4.6, "mean_absolute_difference_in_changes_between_members_as_percent_of_their_mean_size": 21.0}, "optB88-vdW against rev-vdW-DF2": {"on_each_member's_sign": {"agree": 8, "disagree": 0}, "on_each_pair's_order": {"agree": 20, "disagree": 0, "too_close_to_tell": 8}, "mean_difference": 3.12, "mean_absolute_difference_as_percent_of_the_mean_size": 1.7, "mean_absolute_difference_in_changes_between_members_as_percent_of_their_mean_size": 15.3}, "RPBE against rev-vdW-DF2": {"on_each_member's_sign": {"agree": 7, "disagree": 0}, "on_each_pair's_order": {"agree": 12, "disagree": 1, "too_close_to_tell": 8}, "mean_difference": 3.57, "mean_absolute_difference_as_percent_of_the_mean_size": 3.4, "mean_absolute_difference_in_changes_between_members_as_percent_of_their_mean_size": 36.6}}}, {"quantity": "the width of the film's window of self-limited growth up to 400 °C, in K (25 for each temperature in it)", "methods_and_checks": ["Our own mean-field simulations of thermal ALD on one face of the film, every 25 °C from 50 to 650 °C, with rate constants from plane-wave DFT: rev-vdW-DF2's structures and vibrations, and each functional's single points. Doses are 10 Pa of the precursor for 2 s and 100 Pa of each co-reactant for 10 s. optB88-vdW is close kin to rev-vdW-DF2, and RPBE has no dispersion, which can give a molecule a false barrier to landing. The model has only the film's own surface and buries free carbon only where a quantity says so, so it can miss the decomposition that ends a real window. It assumes that by-products never return, so that an uphill cycle can run, that a dose of Si or B limits itself, and that just one layer of a compound film can react in a cycle, and mixes freely. It also assumes that H and a co-reactant's own species don't crowd the precursor's, though in DFT's layers they do. Many windows rest on that, so a note gives rev-vdW-DF2's value with shared crowding where it differs. Each cycle has its own list of steps, whose choice can change a carbon-bearing precursor's growth hundreds of times, and decide whether there is any. A full layer can jam, since a step's products need their whole size in it, which can give a false lack of growth. Growth can be very sensitive to those sizes: making one residue 7% smaller cut one cycle's a hundredfold, and giving fragments that differ only in H their own sizes, in place of one, moved some onsets by over 200 K, in several functionals alike. Growth counts as the film's where it's near its composition, the precursor doesn't go on depositing with its residues, and no one foreign solid stays favoured, with over one atom a nm² of its foreign elements on the face, through all the doses (in unlimited growth, the precursor's) of the last cycle, or of most of the last ones where they swing. One usually is after some dose, so a real film may be impure. Growth doesn't count as self-limited where a longer dose of the precursor, or of a co-reactant with Al or Zn, was found to raise the deposit steeply, to several layers. All four functionals put every checked deposition from a halide, a carbonyl or RuO4 too far uphill, by about half of its enthalpy's mean size, so a lack of growth, or etching, may be false even where they agree. This model missed our pass mark against published processes (70% of each outcome right, and temperatures within 50 K, better than guessing their median and 75% in order). So did an earlier version, whose cases guided its changes. It ran at its own doses, on flat faces, and is fitted to no case, but wasn't built blind to any. Growth counted, self-limited or not, at any temperature that the paper tried, unless one foreign solid stayed favoured. The figures are rev-vdW-DF2's. Its new cases are too few for a pass. Of 6 processes that grew the metal, it grew it in 3, but all of those are just old cases with one more dose. In 6 that grew an oxide or a nitride, it grew no metal, but nothing else either. For 7 precursors, its temperatures of decomposition were a mean 219 K from the published ones (42% of the absolute temperature; +162 K with its sign), or 120 K (23%; +40 K) if their carbon can become graphite, against 85 K for guessing their median. Many of the published ones are only upper bounds, and one is disputed. On the old cases, which are no test of the changes, it grew the metal in 19 of the 24 that did (RPBE in 4, and rev-vdW-DF2 in 2 if every adsorbate crowds every other), and wrongly in 3 of the 11 that didn't. It was off by 78 K (16%; +58 K) in 18 lowest reported temperatures of growth, against 47 K for guessing, and by 267 K (50%; +255 K) in 8 of decomposition, or 126 K (24%; +37 K) with graphite, against 86 K. Temperatures outside 50 to 650 °C count as those ends, and without graphite 9 of the 15 precursors didn't decompose below 650 °C. Most of the processes that grew the metal burn the ligands of Ru, Rh or Ir, and none confirms the model's growth from a chloride, or of a silicide or an aluminide. The model also missed our pass mark on published processes for Co, Cu, Ni, Pt, W and four nitrides, with no silicide or aluminide among them. They were listed beforehand, but the model was then changed after runs on closely related cycles, and a few weren't calculated. In rev-vdW-DF2 it grew the metal in 13 of 15 that did (7 if every adsorbate crowds every other, and 4 in RPBE), though two of those were only a Cu precursor's own decomposition. The count stayed at 13 until more of nitrogen's steps were added, which made it 14, but that came after these results had been seen, so the gain is no test. It grew the metal in just 2 of 12 more that had been set aside as poorer tests. It grew a conducting nitride in 2 of 10 that did, and only from 450 °C. Of 28 that gave an oxide, another nitride or nothing, it wrongly grew the conductor in 11 (4 with that crowding), and nothing in 14. With O₂ or O₃ as the only co-reactant, all 12 processes of Co, Cu, Ni and W really gave oxides, but it gave the metal in 7. It was off by a mean 122 K (23% of the absolute temperature; +89 K with its sign) in 11 lowest reported temperatures of growth, most of all on the nitrides, against 79 K for guessing their median. In 11 temperatures of decomposition, many only bounds and none on Cu or Ni, it was off by 264 K (51%; +264 K), or 135 K (26%; +84 K) with graphite, against 66 K. Those figures count as 650 °C the 2 that didn't grow below that, and the 7 that didn't decompose (1 with graphite)."], "members": [{"member": "CH3OH", "note": "The precursor's carbon has no sink in the model's main runs, so any that stays shuts the face, and limits the growth by assumption. A lack of deposition by the precursor alone, or a window's upper end, is therefore no sign that it's stable. In the other limit, if its carbon can also become graphite with no barrier, which may be too easy, the precursor alone first goes on depositing at 325 °C in rev-vdW-DF2. Only bare C atoms and chains become graphite, so any other fragments can jam the face, and delay that by over 100 K.", "rev-vdW-DF2": 0.0, "r²SCAN+rVV10": 0.0, "optB88-vdW": 0.0, "RPBE": 0.0}, {"member": "H2", "note": "The precursor's carbon has no sink in the model's main runs, so any that stays shuts the face, and limits the growth by assumption. A lack of deposition by the precursor alone, or a window's upper end, is therefore no sign that it's stable. In the other limit, if its carbon can also become graphite with no barrier, which may be too easy, the precursor alone first goes on depositing at 325 °C in rev-vdW-DF2. Only bare C atoms and chains become graphite, so any other fragments can jam the face, and delay that by over 100 K.", "rev-vdW-DF2": 0.0, "r²SCAN+rVV10": 0.0, "optB88-vdW": 0.0, "RPBE": 0.0}, {"member": "H2O", "note": "With shared crowding, 0 K. The precursor's own deposition leaves 50 K of rev-vdW-DF2's window if its carbon can also become graphite with no barrier. At 350 °C rev-vdW-DF2 favours solid C after Ru(C2H5)Cp(CO)2, by 0.71 eV an atom; and RuO2 after H2O, by 0.13 eV an atom. The model keeps such atoms on top, for another dose to remove, so a real film may be less pure, or that solid. The precursor's carbon has no sink in the model's main runs, so any that stays shuts the face, and limits the growth by assumption. A lack of deposition by the precursor alone, or a window's upper end, is therefore no sign that it's stable. In the other limit, if its carbon can also become graphite with no barrier, which may be too easy, the precursor alone first goes on depositing at 325 °C in rev-vdW-DF2. Only bare C atoms and chains become graphite, so any other fragments can jam the face, and delay that by over 100 K.", "rev-vdW-DF2": 150.0, "r²SCAN+rVV10": 125.0, "optB88-vdW": 175.0, "RPBE": 75.0}, {"member": "HCOOH", "note": "With shared crowding, 0 K. The precursor's own deposition leaves 0 K of rev-vdW-DF2's window if its carbon can also become graphite with no barrier. At 375 °C rev-vdW-DF2 favours solid C after Ru(C2H5)Cp(CO)2, by 0.71 eV an atom. The model keeps such atoms on top, for another dose to remove, so a real film may be less pure, or that solid. The precursor's carbon has no sink in the model's main runs, so any that stays shuts the face, and limits the growth by assumption. A lack of deposition by the precursor alone, or a window's upper end, is therefore no sign that it's stable. In the other limit, if its carbon can also become graphite with no barrier, which may be too easy, the precursor alone first goes on depositing at 325 °C in rev-vdW-DF2. Only bare C atoms and chains become graphite, so any other fragments can jam the face, and delay that by over 100 K.", "rev-vdW-DF2": 75.0, "r²SCAN+rVV10": 0.0, "optB88-vdW": 50.0, "RPBE": 125.0}, {"member": "N2H4", "note": "With shared crowding, 0 K. The precursor's own deposition leaves 0 K of rev-vdW-DF2's window if its carbon can also become graphite with no barrier. At 400 °C rev-vdW-DF2 favours solid C after Ru(C2H5)Cp(CO)2, by 0.84 eV an atom. The model keeps such atoms on top, for another dose to remove, so a real film may be less pure, or that solid. The precursor's carbon has no sink in the model's main runs, so any that stays shuts the face, and limits the growth by assumption. A lack of deposition by the precursor alone, or a window's upper end, is therefore no sign that it's stable. In the other limit, if its carbon can also become graphite with no barrier, which may be too easy, the precursor alone first goes on depositing at 325 °C in rev-vdW-DF2. Only bare C atoms and chains become graphite, so any other fragments can jam the face, and delay that by over 100 K.", "rev-vdW-DF2": 50.0, "r²SCAN+rVV10": 25.0, "optB88-vdW": 50.0, "RPBE": 50.0}, {"member": "NH3", "note": "With shared crowding, 0 K. The precursor's own deposition leaves 0 K of rev-vdW-DF2's window if its carbon can also become graphite with no barrier. At 400 °C rev-vdW-DF2 favours solid C after Ru(C2H5)Cp(CO)2, by 0.84 eV an atom. The model keeps such atoms on top, for another dose to remove, so a real film may be less pure, or that solid. The precursor's carbon has no sink in the model's main runs, so any that stays shuts the face, and limits the growth by assumption. A lack of deposition by the precursor alone, or a window's upper end, is therefore no sign that it's stable. In the other limit, if its carbon can also become graphite with no barrier, which may be too easy, the precursor alone first goes on depositing at 325 °C in rev-vdW-DF2. Only bare C atoms and chains become graphite, so any other fragments can jam the face, and delay that by over 100 K.", "rev-vdW-DF2": 25.0, "r²SCAN+rVV10": 0.0, "optB88-vdW": 0.0, "RPBE": 0.0}, {"member": "O2", "note": "With shared crowding, 0 K. The precursor's own deposition leaves 125 K of rev-vdW-DF2's window if its carbon can also become graphite with no barrier. At 300 °C rev-vdW-DF2 favours solid C after Ru(C2H5)Cp(CO)2, by 0.72 eV an atom; and RuO2 after O2, by 0.68 eV an atom. The model keeps such atoms on top, for another dose to remove, so a real film may be less pure, or that solid. The precursor's carbon has no sink in the model's main runs, so any that stays shuts the face, and limits the growth by assumption. A lack of deposition by the precursor alone, or a window's upper end, is therefore no sign that it's stable. In the other limit, if its carbon can also become graphite with no barrier, which may be too easy, the precursor alone first goes on depositing at 325 °C in rev-vdW-DF2. Only bare C atoms and chains become graphite, so any other fragments can jam the face, and delay that by over 100 K. RuO3 leaves as fast as its vapour pressure in the model allows at 625 to 650 °C in r²SCAN+rVV10. That rate is an upper bound, and the pressure can be several powers of ten off, so any etching, onset or end of growth there is unsure. Near or below the simulated amounts of O*, DFT's layers rebuild the face or react, so their saturation is unsure, and a real face may go on reacting.", "rev-vdW-DF2": 225.0, "r²SCAN+rVV10": 200.0, "optB88-vdW": 225.0, "RPBE": 225.0}, {"member": "O2 and then H2", "note": "With shared crowding, 0 K. The precursor's own deposition leaves 150 K of rev-vdW-DF2's window if its carbon can also become graphite with no barrier. At 300 °C rev-vdW-DF2 favours solid C after Ru(C2H5)Cp(CO)2, by 0.73 eV an atom; and RuO2 after O2, by 0.68 eV an atom. The model keeps such atoms on top, for another dose to remove, so a real film may be less pure, or that solid. The precursor's carbon has no sink in the model's main runs, so any that stays shuts the face, and limits the growth by assumption. A lack of deposition by the precursor alone, or a window's upper end, is therefore no sign that it's stable. In the other limit, if its carbon can also become graphite with no barrier, which may be too easy, the precursor alone first goes on depositing at 325 °C in rev-vdW-DF2. Only bare C atoms and chains become graphite, so any other fragments can jam the face, and delay that by over 100 K. RuO3 leaves as fast as its vapour pressure in the model allows at 625 to 650 °C in r²SCAN+rVV10. That rate is an upper bound, and the pressure can be several powers of ten off, so any etching, onset or end of growth there is unsure. Near or below the simulated amounts of O*, DFT's layers rebuild the face or react, so their saturation is unsure, and a real face may go on reacting.", "rev-vdW-DF2": 250.0, "r²SCAN+rVV10": 250.0, "optB88-vdW": 250.0, "RPBE": 225.0}, {"member": "O3", "note": "With shared crowding, 0 K. The precursor's own deposition leaves 125 K of rev-vdW-DF2's window if its carbon can also become graphite with no barrier. At 300 °C rev-vdW-DF2 favours solid C after Ru(C2H5)Cp(CO)2, by 0.72 eV an atom; and RuO2 after O3, by 0.71 eV an atom. The model keeps such atoms on top, for another dose to remove, so a real film may be less pure, or that solid. The precursor's carbon has no sink in the model's main runs, so any that stays shuts the face, and limits the growth by assumption. A lack of deposition by the precursor alone, or a window's upper end, is therefore no sign that it's stable. In the other limit, if its carbon can also become graphite with no barrier, which may be too easy, the precursor alone first goes on depositing at 325 °C in rev-vdW-DF2. Only bare C atoms and chains become graphite, so any other fragments can jam the face, and delay that by over 100 K. RuO3 leaves as fast as its vapour pressure in the model allows at 650 °C in r²SCAN+rVV10. That rate is an upper bound, and the pressure can be several powers of ten off, so any etching, onset or end of growth there is unsure. Near or below the simulated amounts of O*, DFT's layers rebuild the face or react, so their saturation is unsure, and a real face may go on reacting.", "rev-vdW-DF2": 225.0, "r²SCAN+rVV10": 200.0, "optB88-vdW": 225.0, "RPBE": 225.0}, {"member": "O3 and then H2", "note": "With shared crowding, 0 K. The precursor's own deposition leaves 150 K of rev-vdW-DF2's window if its carbon can also become graphite with no barrier. At 300 °C rev-vdW-DF2 favours solid C after Ru(C2H5)Cp(CO)2, by 0.73 eV an atom; and RuO2 after O3, by 0.71 eV an atom. The model keeps such atoms on top, for another dose to remove, so a real film may be less pure, or that solid. The precursor's carbon has no sink in the model's main runs, so any that stays shuts the face, and limits the growth by assumption. A lack of deposition by the precursor alone, or a window's upper end, is therefore no sign that it's stable. In the other limit, if its carbon can also become graphite with no barrier, which may be too easy, the precursor alone first goes on depositing at 325 °C in rev-vdW-DF2. Only bare C atoms and chains become graphite, so any other fragments can jam the face, and delay that by over 100 K. RuO3 leaves as fast as its vapour pressure in the model allows at 650 °C in r²SCAN+rVV10. That rate is an upper bound, and the pressure can be several powers of ten off, so any etching, onset or end of growth there is unsure. Near or below the simulated amounts of O*, DFT's layers rebuild the face or react, so their saturation is unsure, and a real face may go on reacting.", "rev-vdW-DF2": 250.0, "r²SCAN+rVV10": 250.0, "optB88-vdW": 250.0, "RPBE": 225.0}], "agreement": {"margin": 25.0, "all methods but RPBE": {"on_each_member's_sign": {"agree": 5, "disagree": 0, "too_close_to_tell": 5}, "on_each_pair's_order": {"agree": 29, "disagree": 0, "too_close_to_tell": 16}}, "all methods": {"on_each_member's_sign": {"agree": 5, "disagree": 0, "too_close_to_tell": 5}, "on_each_pair's_order": {"agree": 27, "disagree": 1, "too_close_to_tell": 17}}, "r²SCAN+rVV10 against rev-vdW-DF2": {"on_each_member's_sign": {"agree": 5, "disagree": 0, "too_close_to_tell": 5}, "on_each_pair's_order": {"agree": 29, "disagree": 0, "too_close_to_tell": 16}, "mean_difference": -20.0, "mean_absolute_difference_as_percent_of_the_mean_size": 16.0, "mean_absolute_difference_in_changes_between_members_as_percent_of_their_mean_size": 18.7}, "optB88-vdW against rev-vdW-DF2": {"on_each_member's_sign": {"agree": 7, "disagree": 0, "too_close_to_tell": 3}, "on_each_pair's_order": {"agree": 34, "disagree": 0, "too_close_to_tell": 11}, "mean_difference": -2.5, "mean_absolute_difference_as_percent_of_the_mean_size": 6.0, "mean_absolute_difference_in_changes_between_members_as_percent_of_their_mean_size": 11.2}, "RPBE against rev-vdW-DF2": {"on_each_member's_sign": {"agree": 7, "disagree": 0, "too_close_to_tell": 3}, "on_each_pair's_order": {"agree": 32, "disagree": 1, "too_close_to_tell": 12}, "mean_difference": -10.0, "mean_absolute_difference_as_percent_of_the_mean_size": 16.0, "mean_absolute_difference_in_changes_between_members_as_percent_of_their_mean_size": 26.8}}}]}